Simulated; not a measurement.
{"series": "Local modes of B_i in SiGe, ordered as zinc blende (the real alloy is random), by charge", "what_changes": "the charge", "about": "These values are gathered from the members' own records, and the series may have further members that aren't given here. A pair of members is compared in the methods that have both. The methods disagree on it if two put it in opposite orders, each by more than any stated margin, and it's otherwise too close to tell if one is within that margin. Signs are counted likewise. A percentage is null where the mean size is within the margin. Agreement between methods doesn't show that they're right.", "quantities": [{"quantity": "the harmonic wavenumber of the highest local vibrational mode of the defect's light atoms and their neighbours, in cm⁻¹", "methods_and_checks": ["Plane-wave PAW DFT in VASP, by finite displacements, in cells of 64 to 224 sites. Each method relaxes the defect itself, on one fixed lattice. A mode counts as local only outside the host's phonon bands, so a defect with none may still vibrate faster than one whose mode lies in a gap between them. Another method's value is for the mode that is highest in r²SCAN, though it may not be that method's own highest. It's r²SCAN's value times their ratio, which may be from a smaller cell or fewer k-points. A small v is a vacancy. For modes of heavier atoms, r²SCAN passed a check against 45 measured lines in semiconductors, with none in an oxide. It found no mode for one. Its harmonic values of the rest were 2.0% off on average and 9% at worst, and its changes between defects in one host were 8% off, with the right sign in 269 of the 270 that were over 3%. HSE06 was about 2% off, and PBEsol and RPBE 3 to 4% too low."], "members": [{"member": "-1", "note": "In r²SCAN it lies 64% above the host's phonon bands. The light atom with the largest share is B (84%), which is nearest to Si at 2.03 Å and Si at 2.03 Å. It's sensitive to the cell's size.", "r²SCAN": 682.0, "PBEsol": 645.0, "RPBE": 657.0}, {"member": "+1", "note": "In r²SCAN it lies 68% above the host's phonon bands. The light atom with the largest share is B (87%), which is nearest to Si at 2.02 Å and Ge at 2.15 Å. Its form may be metastable in r²SCAN.", "r²SCAN": 697.0, "HSE06": 710.0, "PBEsol": 641.0, "RPBE": 646.0}], "agreement": {"margin": 10.0, "all methods": {"on_each_member's_sign": {"agree": 2, "disagree": 0}, "on_each_pair's_order": {"agree": 0, "disagree": 1}}, "PBEsol against r²SCAN": {"on_each_member's_sign": {"agree": 2, "disagree": 0}, "on_each_pair's_order": {"agree": 0, "disagree": 0, "too_close_to_tell": 1}, "mean_difference": -46.5, "mean_absolute_difference_as_percent_of_the_mean_size": 6.7, "mean_absolute_difference_in_changes_between_members_as_percent_of_their_mean_size": 126.7}, "RPBE against r²SCAN": {"on_each_member's_sign": {"agree": 2, "disagree": 0}, "on_each_pair's_order": {"agree": 0, "disagree": 1}, "mean_difference": -38.0, "mean_absolute_difference_as_percent_of_the_mean_size": 5.5, "mean_absolute_difference_in_changes_between_members_as_percent_of_their_mean_size": 173.3}}}]}